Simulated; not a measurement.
{"series": "O replaced by 2 X (0.9 per nm², or 1/6 for each (1×1) cell of the unreconstructed face), on bare rutile TiO₂(110)", "what_changes": "the halogen X", "about": "These values are gathered from the members' own records, and the series may have further members that aren't given here. A pair of members is compared in the methods that have both. The methods disagree on it if two put it in opposite orders, each by more than any stated margin, and it's otherwise too close to tell if one is within that margin. Signs are counted likewise. A percentage is null where the mean size is within the margin. Agreement between methods doesn't show that they're right.", "quantities": [{"quantity": "the mean energy of O(surface) + 2 HX(g) → 2 X(surface) + H₂O(g), in eV", "methods_and_checks": ["r²SCAN+rVV10, on the lowest structures that a search on learned potentials and DFT's relaxations found. A mean or a change counts from the starting surface. RPBE, rev-vdW-DF2 and HSE06 are single points on the r²SCAN+rVV10 structures and lattice, and of those only rev-vdW-DF2 has dispersion. The cell keeps the untreated lattice, so a modified layer can be strained. Energies have no zero-point, thermal or spin–orbit terms, and none is a barrier. These values haven't been checked against measurements."], "members": [{"member": "F", "note": "Back bonds broken in the cell, besides those of the atoms that were exchanged: 1. Added atoms that lie beneath a neighbour: 0.", "r²SCAN+rVV10": -2.06, "RPBE": -1.51, "rev-vdW-DF2": -1.81, "HSE06": -1.82}, {"member": "Cl", "note": "Back bonds broken in the cell, besides those of the atoms that were exchanged: 1. Added atoms that lie beneath a neighbour: 0.", "r²SCAN+rVV10": -1.35, "RPBE": -0.58, "rev-vdW-DF2": -1.17, "HSE06": -1.04}, {"member": "Br", "note": "Back bonds broken in the cell, besides those of the atoms that were exchanged: 1. Added atoms that lie beneath a neighbour: 0.", "r²SCAN+rVV10": -1.35, "RPBE": -0.5, "rev-vdW-DF2": -1.15, "HSE06": -0.98}], "agreement": {"margin": 0.03, "all methods": {"on_each_member's_sign": {"agree": 3, "disagree": 0}, "on_each_pair's_order": {"agree": 2, "disagree": 0, "too_close_to_tell": 1}}, "RPBE against r²SCAN+rVV10": {"on_each_member's_sign": {"agree": 3, "disagree": 0}, "on_each_pair's_order": {"agree": 2, "disagree": 0, "too_close_to_tell": 1}, "mean_difference": 0.723, "mean_absolute_difference_as_percent_of_the_mean_size": 45.6, "mean_absolute_difference_in_changes_between_members_as_percent_of_their_mean_size": 42.3}, "rev-vdW-DF2 against r²SCAN+rVV10": {"on_each_member's_sign": {"agree": 3, "disagree": 0}, "on_each_pair's_order": {"agree": 2, "disagree": 0, "too_close_to_tell": 1}, "mean_difference": 0.21, "mean_absolute_difference_as_percent_of_the_mean_size": 13.2, "mean_absolute_difference_in_changes_between_members_as_percent_of_their_mean_size": 9.9}, "HSE06 against r²SCAN+rVV10": {"on_each_member's_sign": {"agree": 3, "disagree": 0}, "on_each_pair's_order": {"agree": 2, "disagree": 0, "too_close_to_tell": 1}, "mean_difference": 0.307, "mean_absolute_difference_as_percent_of_the_mean_size": 19.3, "mean_absolute_difference_in_changes_between_members_as_percent_of_their_mean_size": 18.3}}}, {"quantity": "the rise of the vacuum level over the slab's inside, in eV", "methods_and_checks": ["r²SCAN+rVV10, on the lowest structures that a search on learned potentials and DFT's relaxations found. A mean or a change counts from the starting surface. RPBE, rev-vdW-DF2 and HSE06 are single points on the r²SCAN+rVV10 structures and lattice, and of those only rev-vdW-DF2 has dispersion. The cell keeps the untreated lattice, so a modified layer can be strained. Energies have no zero-point, thermal or spin–orbit terms, and none is a barrier. These values haven't been checked against measurements. A rebuilt layer's shift of levels depends on the structure that its search ended in, which all the methods share. In 76 such layers a second search moved it by a mean 22% (0.24 eV) in r²SCAN+rVV10, and by up to 2 eV, with a change of sign. It moved 78 plain overlayers' shifts by a mean 4%, and seven of those by 0.05 to 0.5 eV."], "members": [{"member": "F", "r²SCAN+rVV10": 0.3, "RPBE": 0.3, "rev-vdW-DF2": 0.29, "HSE06": 0.32}, {"member": "Cl", "r²SCAN+rVV10": 0.41, "RPBE": 0.43, "rev-vdW-DF2": 0.37, "HSE06": 0.41}, {"member": "Br", "r²SCAN+rVV10": 0.39, "RPBE": 0.4, "rev-vdW-DF2": 0.33, "HSE06": 0.39}], "agreement": {"margin": 0.03, "all methods": {"on_each_member's_sign": {"agree": 3, "disagree": 0}, "on_each_pair's_order": {"agree": 2, "disagree": 0, "too_close_to_tell": 1}}, "RPBE against r²SCAN+rVV10": {"on_each_member's_sign": {"agree": 3, "disagree": 0}, "on_each_pair's_order": {"agree": 2, "disagree": 0, "too_close_to_tell": 1}, "mean_difference": 0.01, "mean_absolute_difference_as_percent_of_the_mean_size": 2.7, "mean_absolute_difference_in_changes_between_members_as_percent_of_their_mean_size": 18.2}, "rev-vdW-DF2 against r²SCAN+rVV10": {"on_each_member's_sign": {"agree": 3, "disagree": 0}, "on_each_pair's_order": {"agree": 2, "disagree": 0, "too_close_to_tell": 1}, "mean_difference": -0.0367, "mean_absolute_difference_as_percent_of_the_mean_size": 10.0, "mean_absolute_difference_in_changes_between_members_as_percent_of_their_mean_size": 45.5}, "HSE06 against r²SCAN+rVV10": {"on_each_member's_sign": {"agree": 3, "disagree": 0}, "on_each_pair's_order": {"agree": 2, "disagree": 0, "too_close_to_tell": 1}, "mean_difference": 0.00667, "mean_absolute_difference_as_percent_of_the_mean_size": 1.8, "mean_absolute_difference_in_changes_between_members_as_percent_of_their_mean_size": 18.2}}}]}